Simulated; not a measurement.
{"material": "Cmcm InI(010) on P2₁/c ZnAs₂(100)", "family": "junctions of semiconductors and insulators", "design": {"substrate": "ZnAs2", "film": "InI", "fit": 1}, "method": "One abrupt interface between two stoichiometric slabs in vacuum, at 0 K, with the film strained to the substrate. Indices are on the axes of each space group's standard setting. Each crystal was relaxed beforehand in r²SCAN+rVV10 in VASP. The learned potential PET-MAD ranked its faces and endings, and with D3 chose the arrangement, and but for magnetic metals and some other magnets set the film's thinning and inner displacements and each slab's far face, which DFT holds as they are. r²SCAN+rVV10 in our DFT code (PAW, 480 eV, dipole correction) relaxed up to 6 Å on each side of the interface, and the same atoms of each slab alone, for up to three pairs of endings. The values are those of the pair with the highest work of separation less the cost of its two cuts, which is the potential's less what the bare slabs gain in DFT. Band edges are those of the unstrained bulk crystals in HSE06, plus any spin–orbit shift from r²SCAN in VASP, lined up by the atoms' potentials in each slab's middle, and followed to the interface along any field there.", "check_against_measurements": {"summary": "The valence offsets were compared with published measurements on 103 pairs, whatever face was measured, and the conduction offsets on 40, many of them derived from measured gaps. They were 0.91 and 0.93 eV off (root mean square). Half of the valence offsets were within 0.38 eV, but 19 missed by over 1 eV, and the worst by 3.9 eV. Sorted afterwards, those with a face that is said to be made neutral by a partly filled plane, or with a warning of a field, did no better than predicting no change, and those with a gap of over 6 eV were about 1.2 eV off. The work and the dipole are unchecked. About a fifth of the library was added after this comparison: most of its magnets, ordered alloys and semimetals, every crystal of over 24 atoms, and those with Pr, Nd or a noble gas.", "properties": {"valence offset": {"bar": "missed, with a mean error in a change of 0.92 eV, against a bar of 0.35 and 1.76 for predicting no change", "least_change_taken_as_resolved": "0.95 eV"}, "conduction offset": {"bar": "missed, with a mean error in a change of 0.70 eV, against a bar of 0.35 and 1.42 for predicting no change", "least_change_taken_as_resolved": "0.95 eV"}}}, "known_limit": "Our DFT code often warns that a k-mesh, which is shifted off Γ, lacks the crystal's symmetry. For 107 bulk crystals with that warning, the HSE06 gaps were within 0.1 eV of VASP's. Its effect on the slabs is untested.", "warnings": ["Nothing tests how far the two crystals would react in time, or whether this interface could be grown. Other faces, endings or oxygen contents can give very different values."], "substrate": {"formula": "ZnAs2", "space_group": "P2_1/c", "lattice_lengths_A": [9.262, 7.651, 7.978], "face": "(100)", "cells_in_the_ending": 1, "outer_planes_before_relaxing": "Zn₂As₂, As₄ at 1.3 Å, Zn₂As₂ at 2.8 Å", "on_the_relaxed_bare_face": "each element's outermost atom lies at a depth of 0.0 Å for As and 0.5 Å for Zn", "hse06_gap_eV": 0.88, "r2scan_rvv10_gap_without_spin_orbit_coupling_eV": 0.49, "spin_orbit_coupling_included": true, "bare_ionisation_energy_eV": 4.6, "bare_electron_affinity_eV": 3.72}, "film": {"formula": "InI", "space_group": "Cmcm", "lattice_lengths_A": [4.852, 12.628, 4.711], "face": "(010)", "cells_in_the_ending": 1, "outer_planes_before_relaxing": "In, I at 0.6 Å", "on_the_relaxed_bare_face": "each element's outermost atom lies at a depth of 0.0 Å for In and 0.4 Å for I", "note": "The lattice lengths are the unstrained crystal's, and the bare levels the strained film's.", "hse06_gap_eV": 1.42, "r2scan_rvv10_gap_without_spin_orbit_coupling_eV": 1.26, "spin_orbit_coupling_included": true, "bare_ionisation_energy_eV": 4.78, "bare_electron_affinity_eV": 3.36}, "fit": "5 cells of InI(010) on 2 of ZnAs₂(100), with [201] along [011], in 122.1 Å² and 224 atoms; the film is strained by +4.7% and +2.1% in the plane and −1.8% along its normal", "values": {"valence_offset_eV": -0.44, "conduction_offset_eV": 0.09, "work_of_separation_J_per_m2": 0.36, "shortest_distance_across_A": 2.77, "interface_dipole_eV": -0.27, "alignment": "between types I and II, as the two conduction edges are nearly level"}, "standard_errors": {}, "definitions": {"valence_offset_eV": "The film's valence edge less the substrate's.", "conduction_offset_eV": "The film's conduction edge less the substrate's.", "work_of_separation_J_per_m2": "The energy to part the interface into two relaxed slabs, with the film still strained.", "shortest_distance_across_A": "The shortest distance between an atom of the substrate and one of the film.", "interface_dipole_eV": "How far joining raises the film's levels against the substrate's, from where a common vacuum level puts them."}, "search": ["the learned potential PET-MAD, with D3's dispersion, relaxed 32 placings, and has a work of separation of 0.33 J/m² for this one", "ZnAs₂ ends, before relaxing and in one cell of its face, in Zn₂As₂, As₄ at 1.3 Å, Zn₂As₂ at 2.8 Å", "InI ends, before relaxing and in one cell of its face, in In, I at 0.6 Å"], "other_endings": [], "bonding": "shortest distance across 2.77 Å (In–Zn, the film's atom first); contacts within 1.17 times their covalent radii and 0.7 Å of both atoms' shortest: In–Zn 0.8 per nm² at 2.77 Å, I–Zn 0.8 per nm² at 2.84 Å", "structure": {"cell_A": [[7.651, 7.978, 0.0], [-7.651, 7.978, 0.0], [0.0, 0.0, 64.0]], "symbols": "Zn Zn As As As As As As Zn Zn As As As As Zn Zn As As As As As As Zn Zn Zn Zn As As As As As As Zn Zn As As As As Zn Zn As As As As As As Zn Zn Zn Zn As As As As As As Zn Zn As As As As Zn Zn As As As As As As Zn Zn Zn Zn As As As As As As Zn Zn As As As As Zn Zn As As As As As As Zn Zn Zn Zn As As As As As As Zn Zn As As As As Zn Zn As As As As As As Zn Zn Zn Zn As As As As As As Zn Zn As As As As Zn Zn As As As As As As Zn Zn In I I In In I I In In I I In In I I In In I I In In I I In In I I In In I I In In I I In In I I In In I I In In I I In In I I In In I I In In I I In In I I In In I I In In I I In In I I In In I I In", "substrate_atoms": 144, "positions_from_the_learned_potential_A": [[-2.75, 12.96, 7.56], [-1.07, 8.97, 7.56], [-3.43, 8.95, 7.01], [-0.4, 12.94, 7.02], [-3.8, 10.92, 8.44], [-0.03, 14.91, 8.44], [3.89, 7.01, 8.5], [-0.07, 11.0, 8.49], [1.9, 6.97, 9.9], [1.92, 2.98, 9.9], [-1.96, 10.98, 10.05], [5.79, 6.99, 10.06], [1.95, 4.98, 11.24], [-5.78, 8.96, 11.24], [-1.9, 8.99, 11.41], [-1.93, 12.97, 11.41], [-3.91, 8.99, 12.8], [0.09, 5.0, 12.8], [3.77, 4.97, 12.84], [0.06, 0.98, 12.84], [3.25, 6.99, 14.13], [0.57, 3.0, 14.13], [-4.6, 10.96, 14.16], [0.77, 6.97, 14.16], [4.6, 6.98, 16.16], [-0.77, 10.97, 16.16], [-3.25, 10.95, 16.19], [-0.57, 14.94, 16.19], [3.88, 4.99, 17.48], [-0.06, 8.98, 17.48], [-3.74, 8.95, 17.52], [-0.09, 12.94, 17.52], [-5.74, 8.97, 18.95], [1.92, 4.98, 18.95], [-1.95, 12.96, 19.08], [-1.88, 8.97, 19.08], [1.95, 6.98, 20.29], [1.88, 2.99, 20.29], [-1.91, 10.97, 20.42], [5.73, 6.98, 20.42], [-3.91, 10.99, 21.84], [0.09, 7.0, 21.84], [3.77, 6.97, 21.88], [0.06, 2.98, 21.88], [-4.4, 8.98, 23.17], [0.57, 5.0, 23.17], [3.05, 4.98, 23.2], [0.77, 0.99, 23.2], [-3.05, 8.98, 25.21], [-0.77, 12.97, 25.21], [4.4, 4.97, 25.24], [-0.57, 8.96, 25.24], [3.88, 6.99, 26.53], [-0.06, 10.98, 26.53], [-3.74, 10.95, 26.57], [-0.09, 14.94, 26.57], [1.9, 2.97, 27.95], [1.92, 6.99, 27.96], [5.71, 7.0, 28.13], [-1.88, 10.96, 28.12], [-5.67, 8.98, 29.33], [1.84, 4.97, 29.25], [-1.89, 12.97, 29.44], [-1.91, 8.98, 29.48], [3.74, 4.95, 30.78], [0.1, 1.05, 30.89], [-3.84, 9.01, 30.94], [0.04, 4.96, 30.87], [-4.23, 11.05, 32.29], [0.42, 6.94, 32.24], [2.82, 6.94, 31.86], [0.95, 3.04, 32.15], [-2.75, 4.98, 7.56], [6.58, 8.97, 7.56], [4.22, 8.95, 7.01], [-0.4, 4.96, 7.02], [3.85, 10.92, 8.44], [-0.03, 6.94, 8.44], [-3.76, 7.01, 8.5], [-0.07, 3.02, 8.49], [-5.75, 6.97, 9.9], [1.92, 10.96, 9.9], [-1.96, 3.0, 10.05], [-1.86, 6.99, 10.06], [1.95, 12.95, 11.24], [1.87, 8.96, 11.24], [5.75, 8.99, 11.41], [-1.93, 4.99, 11.41], [3.74, 8.99, 12.8], [0.09, 12.98, 12.8], [-3.88, 4.97, 12.84], [0.06, 8.96, 12.84], [-4.4, 6.99, 14.13], [0.57, 10.97, 14.13], [3.05, 10.96, 14.16], [0.77, 14.95, 14.16], [-3.05, 6.98, 16.16], [-0.77, 2.99, 16.16], [4.4, 10.95, 16.19], [-0.57, 6.96, 16.19], [-3.77, 4.99, 17.48], [-0.06, 1.01, 17.48], [3.91, 8.95, 17.52], [-0.09, 4.96, 17.52], [1.91, 8.97, 18.95], [1.92, 12.96, 18.95], [-1.95, 4.98, 19.08], [5.77, 8.97, 19.08], [-5.7, 6.98, 20.29], [1.88, 10.97, 20.29], [-1.91, 2.99, 20.42], [-1.92, 6.98, 20.42], [3.74, 10.99, 21.84], [0.09, 14.97, 21.84], [-3.88, 6.97, 21.88], [0.06, 10.95, 21.88], [3.25, 8.98, 23.17], [0.57, 12.97, 23.17], [-4.6, 4.98, 23.2], [0.77, 8.97, 23.2], [4.6, 8.98, 25.21], [-0.77, 4.99, 25.21], [-3.25, 4.97, 25.24], [-0.57, 0.98, 25.24], [-3.77, 6.99, 26.53], [-0.06, 3.0, 26.53], [3.91, 10.95, 26.57], [-0.09, 6.96, 26.57], [1.9, 10.95, 27.96], [-5.73, 6.98, 27.98], [-1.95, 6.99, 28.13], [-1.88, 2.99, 28.12], [1.96, 8.97, 29.32], [1.86, 12.94, 29.31], [-1.92, 4.98, 29.45], [5.76, 8.99, 29.49], [-3.91, 4.96, 30.87], [0.08, 8.98, 30.89], [3.79, 9.01, 30.94], [0.03, 12.95, 30.91], [3.37, 10.99, 32.33], [0.36, 14.99, 32.26], [-4.9, 6.98, 31.84], [0.91, 10.97, 32.13], [0.94, 5.69, 56.99], [-0.59, 8.89, 56.48], [2.47, 10.47, 53.8], [-0.61, 8.87, 53.31], [1.7, 8.09, 50.77], [-1.36, 6.49, 50.26], [1.7, 8.09, 47.61], [0.17, 11.28, 47.09], [0.94, 5.69, 44.57], [-0.59, 8.88, 44.06], [2.47, 10.48, 41.41], [-0.6, 8.89, 40.89], [1.74, 8.09, 38.44], [-1.3, 6.47, 37.96], [1.74, 8.27, 35.32], [0.13, 11.24, 34.75], [-0.6, 0.9, 56.99], [-2.12, 4.1, 56.48], [0.94, 5.69, 53.8], [-2.14, 4.08, 53.31], [0.17, 3.3, 50.77], [4.76, 9.68, 50.26], [0.17, 3.3, 47.61], [-1.36, 6.49, 47.09], [-0.59, 0.91, 44.57], [-2.12, 4.1, 44.06], [0.94, 5.69, 41.41], [-2.13, 4.1, 40.89], [0.11, 3.28, 38.46], [4.83, 9.72, 37.72], [0.05, 3.36, 34.74], [-1.51, 6.54, 34.71], [-2.13, 12.07, 56.99], [4.0, 7.29, 56.48], [-0.59, 0.9, 53.8], [3.98, 7.27, 53.31], [-1.36, 14.47, 50.77], [3.23, 4.9, 50.26], [-1.36, 14.47, 47.61], [4.76, 9.68, 47.09], [-2.13, 12.08, 44.57], [4.0, 7.29, 44.06], [-0.59, 0.91, 41.41], [3.99, 7.29, 40.89], [-1.43, 14.45, 38.47], [3.11, 4.85, 37.79], [-1.38, 14.06, 35.38], [5.02, 9.24, 34.45], [-3.66, 7.29, 56.99], [-5.18, 10.48, 56.48], [-2.12, 12.07, 53.8], [-5.2, 10.46, 53.31], [-2.89, 9.68, 50.77], [-5.95, 8.09, 50.26], [-2.89, 9.68, 47.61], [3.23, 4.9, 47.09], [-3.66, 7.29, 44.57], [-5.18, 10.48, 44.06], [-2.13, 12.08, 41.41], [-5.19, 10.48, 40.89], [-2.88, 9.61, 38.46], [-6.03, 8.17, 37.9], [-2.69, 9.67, 35.34], [3.19, 5.23, 34.64], [2.47, 10.48, 56.99], [0.94, 13.67, 56.48], [-3.65, 7.28, 53.8], [0.92, 13.65, 53.31], [-4.42, 4.9, 50.77], [0.17, 11.28, 50.26], [-4.42, 4.9, 47.61], [-5.95, 8.09, 47.09], [2.47, 10.48, 44.57], [0.94, 13.67, 44.06], [-3.66, 7.29, 41.41], [0.93, 13.67, 40.89], [-4.4, 4.92, 38.35], [0.24, 11.23, 37.84], [-4.67, 5.18, 35.21], [-5.7, 8.28, 34.76]], "relaxed_positions_A": [[-2.75, 12.96, 7.56], [-1.07, 8.97, 7.56], [-3.43, 8.95, 7.01], [-0.4, 12.94, 7.02], [-3.8, 10.92, 8.44], [-0.03, 14.91, 8.44], [3.89, 7.01, 8.5], [-0.07, 11.0, 8.49], [1.9, 6.97, 9.9], [1.92, 2.98, 9.9], [-1.96, 10.98, 10.05], [5.79, 6.99, 10.06], [1.95, 4.98, 11.24], [-5.78, 8.96, 11.24], [-1.9, 8.99, 11.41], [-1.93, 12.97, 11.41], [-3.91, 8.99, 12.8], [0.09, 5.0, 12.8], [3.77, 4.97, 12.84], [0.06, 0.98, 12.84], [3.25, 6.99, 14.13], [0.57, 3.0, 14.13], [-4.6, 10.96, 14.16], [0.77, 6.97, 14.16], [4.6, 6.98, 16.16], [-0.77, 10.97, 16.16], [-3.25, 10.95, 16.19], [-0.57, 14.94, 16.19], [3.88, 4.99, 17.48], [-0.06, 8.98, 17.48], [-3.74, 8.95, 17.52], [-0.09, 12.94, 17.52], [-5.74, 8.97, 18.95], [1.92, 4.98, 18.95], [-1.95, 12.96, 19.08], [-1.88, 8.97, 19.08], [1.95, 6.98, 20.29], [1.88, 2.99, 20.29], [-1.91, 10.97, 20.42], [5.73, 6.98, 20.42], [-3.91, 10.99, 21.84], [0.09, 7.0, 21.84], [3.77, 6.97, 21.88], [0.06, 2.98, 21.88], [-4.4, 8.98, 23.17], [0.57, 5.0, 23.17], [3.05, 4.98, 23.2], [0.77, 0.99, 23.2], [-3.05, 8.98, 25.21], [-0.77, 12.97, 25.21], [4.4, 4.97, 25.24], [-0.57, 8.96, 25.24], [3.88, 6.99, 26.53], [-0.06, 10.98, 26.53], [-3.74, 10.95, 26.57], [-0.09, 14.94, 26.57], [1.91, 2.97, 27.97], [1.92, 6.99, 27.98], [5.7, 6.99, 28.11], [-1.87, 10.96, 28.11], [-5.67, 8.98, 29.35], [1.84, 4.98, 29.28], [-1.89, 12.96, 29.42], [-1.9, 8.98, 29.46], [3.74, 4.94, 30.8], [0.1, 1.02, 30.9], [-3.84, 9.02, 30.96], [0.04, 4.98, 30.89], [-4.25, 11.04, 32.31], [0.45, 6.96, 32.25], [2.87, 6.94, 31.88], [0.94, 3.03, 32.12], [-2.75, 4.98, 7.56], [6.58, 8.97, 7.56], [4.22, 8.95, 7.01], [-0.4, 4.96, 7.02], [3.85, 10.92, 8.44], [-0.03, 6.94, 8.44], [-3.76, 7.01, 8.5], [-0.07, 3.02, 8.49], [-5.75, 6.97, 9.9], [1.92, 10.96, 9.9], [-1.96, 3.0, 10.05], [-1.86, 6.99, 10.06], [1.95, 12.95, 11.24], [1.87, 8.96, 11.24], [5.75, 8.99, 11.41], [-1.93, 4.99, 11.41], [3.74, 8.99, 12.8], [0.09, 12.98, 12.8], [-3.88, 4.97, 12.84], [0.06, 8.96, 12.84], [-4.4, 6.99, 14.13], [0.57, 10.97, 14.13], [3.05, 10.96, 14.16], [0.77, 14.95, 14.16], [-3.05, 6.98, 16.16], [-0.77, 2.99, 16.16], [4.4, 10.95, 16.19], [-0.57, 6.96, 16.19], [-3.77, 4.99, 17.48], [-0.06, 1.01, 17.48], [3.91, 8.95, 17.52], [-0.09, 4.96, 17.52], [1.91, 8.97, 18.95], [1.92, 12.96, 18.95], [-1.95, 4.98, 19.08], [5.77, 8.97, 19.08], [-5.7, 6.98, 20.29], [1.88, 10.97, 20.29], [-1.91, 2.99, 20.42], [-1.92, 6.98, 20.42], [3.74, 10.99, 21.84], [0.09, 14.97, 21.84], [-3.88, 6.97, 21.88], [0.06, 10.95, 21.88], [3.25, 8.98, 23.17], [0.57, 12.97, 23.17], [-4.6, 4.98, 23.2], [0.77, 8.97, 23.2], [4.6, 8.98, 25.21], [-0.77, 4.99, 25.21], [-3.25, 4.97, 25.24], [-0.57, 0.98, 25.24], [-3.77, 6.99, 26.53], [-0.06, 3.0, 26.53], [3.91, 10.95, 26.57], [-0.09, 6.96, 26.57], [1.91, 10.96, 27.98], [-5.73, 6.98, 28.0], [-1.95, 6.98, 28.12], [-1.88, 2.99, 28.11], [1.96, 8.98, 29.35], [1.86, 12.95, 29.35], [-1.92, 4.98, 29.44], [5.76, 8.98, 29.47], [-3.9, 4.94, 30.89], [0.08, 8.97, 30.9], [3.79, 9.01, 30.94], [0.03, 12.96, 30.93], [3.37, 10.98, 32.35], [0.41, 14.99, 32.3], [-4.83, 6.97, 31.89], [0.9, 10.97, 32.13], [0.93, 5.7, 57.0], [-0.59, 8.89, 56.5], [2.46, 10.48, 53.81], [-0.61, 8.87, 53.32], [1.7, 8.09, 50.79], [-1.36, 6.5, 50.27], [1.7, 8.09, 47.62], [0.17, 11.29, 47.1], [0.93, 5.7, 44.59], [-0.6, 8.89, 44.07], [2.46, 10.49, 41.42], [-0.6, 8.89, 40.9], [1.74, 8.08, 38.42], [-1.32, 6.47, 37.94], [1.74, 8.27, 35.33], [0.13, 11.27, 34.78], [-0.6, 0.91, 57.0], [-2.12, 4.11, 56.5], [0.93, 5.69, 53.81], [-2.14, 4.09, 53.32], [0.17, 3.31, 50.79], [4.76, 9.69, 50.27], [0.17, 3.31, 47.62], [-1.36, 6.5, 47.1], [-0.6, 0.91, 44.59], [-2.13, 4.1, 44.07], [0.93, 5.7, 41.42], [-2.13, 4.11, 40.9], [0.11, 3.29, 38.4], [4.81, 9.74, 37.72], [0.03, 3.39, 34.79], [-1.54, 6.52, 34.64], [-2.13, 12.08, 57.0], [4.0, 7.3, 56.5], [-0.6, 0.9, 53.81], [3.98, 7.28, 53.32], [-1.36, 14.48, 50.79], [3.23, 4.9, 50.27], [-1.36, 14.48, 47.62], [4.76, 9.69, 47.1], [-2.13, 12.08, 44.59], [3.99, 7.29, 44.07], [-0.6, 0.91, 41.42], [3.99, 7.3, 40.9], [-1.44, 14.46, 38.44], [3.12, 4.84, 37.79], [-1.4, 14.06, 35.37], [5.0, 9.27, 34.44], [-3.66, 7.29, 57.0], [-5.18, 10.49, 56.5], [-2.13, 12.07, 53.81], [-5.2, 10.47, 53.32], [-2.89, 9.69, 50.79], [-5.95, 8.09, 50.27], [-2.89, 9.69, 47.62], [3.23, 4.9, 47.1], [-3.66, 7.3, 44.59], [-5.19, 10.49, 44.07], [-2.13, 12.08, 41.42], [-5.19, 10.49, 40.9], [-2.88, 9.61, 38.44], [-6.04, 8.18, 37.91], [-2.69, 9.67, 35.35], [3.16, 5.19, 34.62], [2.46, 10.48, 57.0], [0.94, 13.68, 56.5], [-3.66, 7.29, 53.81], [0.92, 13.66, 53.32], [-4.42, 4.9, 50.79], [0.17, 11.28, 50.27], [-4.42, 4.9, 47.62], [-5.96, 8.1, 47.1], [2.46, 10.49, 44.59], [0.93, 13.68, 44.07], [-3.66, 7.3, 41.42], [0.93, 13.68, 40.9], [-4.39, 4.92, 38.32], [0.22, 11.23, 37.84], [-4.72, 5.18, 35.22], [-5.75, 8.33, 34.75]], "largest_force_eV_per_A": 0.034}, "run_times": ["structure search with the learned potential PET-MAD and D3 (224 atoms): 404 s on 16 vCPUs (AMD EPYC).", "r²SCAN+rVV10 potentials and edges of a bulk crystal in our DFT code, 2 runs (4 to 24 atoms): 4 to 14 s each on 16 vCPUs (AMD EPYC).", "HSE06 band edges of a bulk crystal in our DFT code (24 atoms): 10 s on 60 vCPUs (AMD EPYC).", "HSE06 band edges of a bulk crystal in our DFT code (4 atoms): 8 s on 16 vCPUs (AMD EPYC).", "r²SCAN+rVV10 relaxation of a slab in our DFT code, 3 runs (80 to 224 atoms): 138 to 1,001 s each on 16 vCPUs (Intel Xeon).", "r²SCAN+rVV10 single point of a slab in our DFT code, 3 runs (80 to 224 atoms): 66 to 556 s each on 16 vCPUs (Intel Xeon)."]}